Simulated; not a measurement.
{"formula": "Li3CuP3", "space_group": "C2/m", "property": "plasma frequency and Fermi velocity", "method": {"name": "r²SCAN", "program": "The DFT code and BoltzTraP2 26.3.1", "known_error": "In our tests on 28 metals, its plasma frequencies missed the measured ones by 13% in the median and were mostly too high, most of all in the magnets Fe and FeSn, at 1.7 and 2.6 times the measured."}, "notes": ["BoltzTraP2 interpolated the bands from 266 irreducible k-points. The sums over the Fermi surface are at 300 K, without spin–orbit coupling. The plasma frequency is Drude's, unscreened. All electrons are taken to have one mean free path λ, which isn't calculated. Correlations that make electrons heavier are left out."], "values": {"plasma_frequency_eV": 3.25, "rms_fermi_velocity_1e5_m_per_s": 5.81, "resistivity_times_mean_free_path_1e-16_ohm_m2": 27.7, "lowest_plasma_frequency_eV": 1.8, "highest_plasma_frequency_eV": 4.33, "resistivity_times_mean_free_path_along_best_axis_1e-16_ohm_m2": 16.2, "resistivity_times_mean_free_path_along_worst_axis_1e-16_ohm_m2": 83.6}, "structure": {"cell": {"a": 9.493, "b": 3.928, "c": 12.04, "beta": 111.51}, "sites": [["Li", "4i", 0.018, 0, 0.3693], ["Li", "4i", 0.1013, 0, 0.9166], ["Li", "4i", 0.2412, 0, 0.2256], ["Cu", "4i", 0.2557, 0, 0.5923], ["P", "4i", 0.3797, 0, 0.452], ["P", "4i", 0.3927, 0, 0.9226], ["P", "4i", 0.4644, 0, 0.769]], "relaxed_in": "r²SCAN", "starting_structure": "a guess, made by putting other elements into another crystal's structure, and relaxing or resizing it with learned potentials"}, "ground_state": {"method": "r²SCAN", "program": "dft", "energy_above_hull_meV_per_atom": 10, "magnetic_order": "none"}, "notes_on_the_results": {"notes": ["The plasma frequency is 4.33 eV along b, 3.12 at 7° from a and 1.80 at 7° from the normal to the ab plane, with a root mean square of 3.25. On their own k-mesh, these sums have 0.18 states per eV and atom at the Fermi level.", "The resistivity times λ is 16.2 × 10⁻¹⁶ Ω m² along b, 28.8 at 7° from a and 83.6 at 7° from the normal to the ab plane, with a harmonic mean of 27.7."]}, "run_times": {"this_property": ["r²SCAN single point with band energies, 3 runs (14 atoms, 240 k-points): from 7 s (bands at 111 k-points) to 18 s (bands at 320 k-points) on 16 vCPUs (Intel Xeon), summing to 37 s.", "BoltzTraP2, band interpolation and Boltzmann transport, 2 runs (14 atoms, 4 bands): 3 s (111 irreducible k-points) and 3 s (266 irreducible k-points) on 4 vCPUs (Intel Xeon).", "Together these used 10 vCPU-minutes."]}}